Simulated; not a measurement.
{"material": "F-43m BN(110) on F-43m ScAuSn(110)", "family": "junctions of semiconductors and insulators", "design": {"substrate": "ScAuSn", "film": "BN F-43m", "fit": 1}, "method": "One abrupt interface between two stoichiometric slabs in vacuum, at 0 K, with the film strained to the substrate. Indices are on the axes of each space group's standard setting. Each crystal was relaxed beforehand in r²SCAN+rVV10 in VASP. The learned potential PET-MAD ranked its faces and endings, and with D3 chose the arrangement, and but for magnetic metals and some other magnets set the film's thinning and inner displacements and each slab's far face, which DFT holds as they are. r²SCAN+rVV10 in our DFT code (PAW, 480 eV, dipole correction) relaxed up to 6 Å on each side of the interface, and the same atoms of each slab alone, for up to three pairs of endings. The values are those of the pair with the highest work of separation less the cost of its two cuts, which is the potential's less what the bare slabs gain in DFT. Band edges are those of the unstrained bulk crystals in HSE06, plus any spin–orbit shift from r²SCAN in VASP, lined up by the atoms' potentials in each slab's middle, and followed to the interface along any field there.", "check_against_measurements": {"summary": "The valence offsets were compared with published measurements on 103 pairs, whatever face was measured, and the conduction offsets on 40, many of them derived from measured gaps. They were 0.91 and 0.93 eV off (root mean square). Half of the valence offsets were within 0.38 eV, but 19 missed by over 1 eV, and the worst by 3.9 eV. Sorted afterwards, those with a face that is said to be made neutral by a partly filled plane, or with a warning of a field, did no better than predicting no change, and those with a gap of over 6 eV were about 1.2 eV off. The work and the dipole are unchecked. About a fifth of the library was added after this comparison: most of its magnets, ordered alloys and semimetals, every crystal of over 24 atoms, and those with Pr, Nd or a noble gas.", "properties": {"valence offset": {"bar": "missed, with a mean error in a change of 0.92 eV, against a bar of 0.35 and 1.76 for predicting no change", "least_change_taken_as_resolved": "0.95 eV"}, "conduction offset": {"bar": "missed, with a mean error in a change of 0.70 eV, against a bar of 0.35 and 1.42 for predicting no change", "least_change_taken_as_resolved": "0.95 eV"}}}, "known_limit": "Our DFT code often warns that a k-mesh, which is shifted off Γ, lacks the crystal's symmetry. For 107 bulk crystals with that warning, the HSE06 gaps were within 0.1 eV of VASP's. Its effect on the slabs is untested.", "warnings": ["Nothing tests how far the two crystals would react in time, or whether this interface could be grown. Other faces, endings or oxygen contents can give very different values."], "substrate": {"formula": "ScAuSn", "space_group": "F-43m", "lattice_lengths_A": [6.45, 6.45, 6.45], "face": "(110)", "cells_in_the_ending": 1, "outer_planes_before_relaxing": "ScAuSn, ScAuSn at 2.3 Å", "on_the_relaxed_bare_face": "each element's outermost atom lies at a depth of 0.0 Å for Sn, 0.3 Å for Sc and 0.3 Å for Au", "hse06_gap_eV": 0.16, "r2scan_rvv10_gap_without_spin_orbit_coupling_eV": 0.22, "spin_orbit_coupling_included": true, "bare_ionisation_energy_eV": 4.16, "bare_electron_affinity_eV": 4.01}, "film": {"formula": "BN", "space_group": "F-43m", "lattice_lengths_A": [3.611, 3.611, 3.611], "face": "(110)", "cells_in_the_ending": 1, "outer_planes_before_relaxing": "BN, BN at 1.3 Å, BN at 2.6 Å", "on_the_relaxed_bare_face": "each element's outermost atom lies at a depth of 0.0 Å for N and 0.2 Å for B", "note": "The lattice lengths are the unstrained crystal's, and the bare levels the strained film's.", "hse06_gap_eV": 5.79, "r2scan_rvv10_gap_without_spin_orbit_coupling_eV": 4.96, "spin_orbit_coupling_included": false, "bare_ionisation_energy_eV": 8.08, "bare_electron_affinity_eV": 2.28}, "fit": "3 cells of BN(110) on 1 of ScAuSn(110), with [1-1-2] along [1-10], in 29.4 Å² and 96 atoms; the film is strained by +3.1% and +3.1% in the plane and −0.5% along its normal", "values": {"valence_offset_eV": -3.37, "conduction_offset_eV": 2.27, "work_of_separation_J_per_m2": 1.31, "shortest_distance_across_A": 2.16, "interface_dipole_eV": 0.54, "alignment": "straddling (type I), with the lower conduction edge in ScAuSn and the higher valence edge in ScAuSn"}, "standard_errors": {}, "definitions": {"valence_offset_eV": "The film's valence edge less the substrate's.", "conduction_offset_eV": "The film's conduction edge less the substrate's.", "work_of_separation_J_per_m2": "The energy to part the interface into two relaxed slabs, with the film still strained.", "shortest_distance_across_A": "The shortest distance between an atom of the substrate and one of the film.", "interface_dipole_eV": "How far joining raises the film's levels against the substrate's, from where a common vacuum level puts them."}, "search": ["the learned potential PET-MAD, with D3's dispersion, relaxed 32 placings, and has a work of separation of 1.21 J/m² for this one", "ScAuSn ends, before relaxing and in one cell of its face, in ScAuSn, ScAuSn at 2.3 Å", "BN ends, before relaxing and in one cell of its face, in BN, BN at 1.3 Å, BN at 2.6 Å"], "other_endings": [], "bonding": "shortest distance across 2.16 Å (N–Sc, the film's atom first); contacts within 1.17 times their covalent radii and 0.7 Å of both atoms' shortest: N–Sc 3.4 per nm² at 2.16 Å, B–Sn 3.4 per nm² at 2.47 Å, B–Sc 3.4 per nm² at 2.73 Å", "structure": {"cell_A": [[4.561, 0.0, 0.0], [0.0, 6.45, 0.0], [0.0, 0.0, 50.4]], "symbols": "Sc Au Sn Sc Au Sn Sc Au Sn Sc Au Sn Sc Au Sn Sc Au Sn Sc Au Sn Sc Au Sn Sc Au Sn Sc Au Sn B N B N B N B N B N B N B N B N B N B N B N B N B N B N B N B N B N B N B N B N B N B N B N B N B N B N B N B N B N B N B N B N B N", "substrate_atoms": 30, "positions_from_the_learned_potential_A": [[2.28, 3.28, 7.73], [4.56, 4.96, 7.68], [2.28, 0.13, 7.4], [0.0, 0.0, 9.89], [2.28, 1.58, 9.92], [4.56, 3.2, 9.91], [2.28, 3.22, 12.19], [0.0, 4.84, 12.19], [2.28, 0.0, 12.19], [4.56, 0.0, 14.47], [2.28, 1.61, 14.47], [0.0, 3.22, 14.47], [2.28, 3.22, 16.75], [4.56, 4.84, 16.75], [2.28, 0.0, 16.75], [0.0, 0.0, 19.03], [2.28, 1.61, 19.03], [4.56, 3.22, 19.03], [2.28, 3.22, 21.31], [0.0, 4.84, 21.31], [2.28, 0.0, 21.31], [0.0, 0.0, 23.59], [2.28, 1.61, 23.59], [0.0, 3.22, 23.59], [2.3, 3.24, 25.84], [4.56, 4.84, 25.89], [2.27, 6.39, 25.84], [0.02, 0.0, 28.26], [2.41, 1.63, 27.96], [0.15, 3.24, 28.18], [1.07, 6.39, 42.8], [1.3, 1.39, 43.0], [0.47, 1.98, 41.83], [3.54, 1.42, 41.82], [2.75, 1.98, 40.48], [1.23, 1.44, 40.5], [0.47, 1.98, 39.24], [3.51, 1.44, 39.24], [1.23, 6.28, 37.97], [1.23, 1.44, 37.97], [0.47, 1.98, 36.7], [3.51, 1.44, 36.7], [2.75, 1.98, 35.43], [1.23, 1.44, 35.43], [0.47, 1.98, 34.16], [3.51, 1.44, 34.16], [2.75, 1.99, 32.92], [1.23, 1.44, 32.89], [0.46, 2.0, 31.61], [3.54, 1.43, 31.59], [2.62, 2.09, 30.55], [1.3, 1.36, 30.41], [2.59, 2.09, 42.8], [2.82, 3.54, 43.0], [1.99, 4.13, 41.83], [0.5, 3.57, 41.82], [4.27, 4.13, 40.48], [2.75, 3.59, 40.5], [1.99, 4.13, 39.24], [0.47, 3.59, 39.24], [2.75, 1.98, 37.97], [2.75, 3.59, 37.97], [1.99, 4.13, 36.7], [0.47, 3.59, 36.7], [4.28, 4.13, 35.43], [2.75, 3.59, 35.43], [1.99, 4.13, 34.16], [0.47, 3.59, 34.16], [4.28, 4.12, 32.89], [2.75, 3.59, 32.91], [2.0, 4.11, 31.61], [0.49, 3.57, 31.59], [4.18, 4.15, 30.38], [2.77, 3.56, 30.44], [4.11, 4.24, 42.8], [4.34, 5.69, 43.0], [3.51, 6.28, 41.83], [2.02, 5.72, 41.82], [1.23, 6.28, 40.48], [4.27, 5.74, 40.5], [3.51, 6.28, 39.24], [1.99, 5.74, 39.24], [4.28, 4.13, 37.97], [4.27, 5.74, 37.97], [3.51, 6.28, 36.7], [1.99, 5.74, 36.7], [1.23, 6.28, 35.43], [4.27, 5.74, 35.43], [3.51, 6.28, 34.16], [1.99, 5.74, 34.16], [1.23, 6.28, 32.94], [4.28, 5.74, 32.89], [3.53, 6.29, 31.61], [2.04, 5.71, 31.61], [1.12, 6.37, 30.67], [4.36, 5.74, 30.36]], "relaxed_positions_A": [[2.28, 3.28, 7.73], [4.56, 4.96, 7.68], [2.28, 0.13, 7.4], [0.0, 0.0, 9.89], [2.28, 1.58, 9.92], [4.56, 3.2, 9.91], [2.28, 3.22, 12.19], [0.0, 4.84, 12.19], [2.28, 0.0, 12.19], [4.56, 0.0, 14.47], [2.28, 1.61, 14.47], [0.0, 3.22, 14.47], [2.28, 3.22, 16.75], [4.56, 4.84, 16.75], [2.28, 0.0, 16.75], [0.0, 0.0, 19.03], [2.28, 1.61, 19.03], [4.56, 3.22, 19.03], [2.28, 3.22, 21.31], [0.0, 4.84, 21.31], [2.28, 0.0, 21.31], [0.0, 0.0, 23.59], [2.28, 1.61, 23.59], [0.0, 3.22, 23.59], [2.27, 3.2, 25.88], [4.53, 4.82, 25.86], [2.25, 6.37, 25.85], [-0.06, -0.11, 28.22], [2.3, 1.55, 28.04], [0.06, 3.21, 28.14], [1.19, 6.56, 42.77], [1.42, 1.56, 42.98], [0.59, 2.15, 41.8], [3.66, 1.59, 41.79], [2.87, 2.15, 40.46], [1.35, 1.61, 40.47], [0.59, 2.14, 39.22], [3.63, 1.61, 39.22], [1.35, 6.44, 37.94], [1.35, 1.61, 37.94], [0.59, 2.14, 36.67], [3.63, 1.61, 36.67], [2.87, 2.14, 35.4], [1.35, 1.61, 35.4], [0.59, 2.14, 34.13], [3.63, 1.61, 34.13], [2.86, 2.16, 32.88], [1.35, 1.61, 32.87], [0.56, 2.17, 31.57], [3.65, 1.6, 31.56], [2.74, 2.27, 30.51], [1.43, 1.53, 30.4], [2.71, 2.26, 42.77], [2.94, 3.71, 42.98], [2.11, 4.3, 41.8], [0.62, 3.74, 41.79], [4.39, 4.3, 40.46], [2.87, 3.76, 40.47], [2.11, 4.29, 39.22], [0.59, 3.76, 39.22], [2.87, 2.14, 37.94], [2.87, 3.76, 37.94], [2.11, 4.29, 36.67], [0.59, 3.76, 36.67], [4.39, 4.29, 35.4], [2.87, 3.76, 35.4], [2.11, 4.29, 34.13], [0.59, 3.76, 34.13], [4.39, 4.29, 32.85], [2.86, 3.76, 32.89], [2.1, 4.28, 31.57], [0.59, 3.75, 31.57], [4.28, 4.3, 30.33], [2.86, 3.73, 30.41], [4.23, 4.41, 42.77], [4.46, 5.86, 42.98], [3.63, 6.45, 41.8], [2.14, 5.89, 41.79], [1.35, 6.45, 40.46], [4.39, 5.91, 40.47], [3.63, 6.44, 39.22], [2.11, 5.91, 39.22], [4.39, 4.29, 37.94], [4.39, 5.91, 37.94], [3.63, 6.44, 36.67], [2.11, 5.91, 36.67], [1.35, 6.44, 35.4], [4.39, 5.91, 35.4], [3.63, 6.44, 34.13], [2.11, 5.91, 34.13], [1.35, 6.45, 32.89], [4.39, 5.91, 32.86], [3.64, 6.45, 31.57], [2.15, 5.89, 31.58], [1.25, 6.54, 30.6], [4.47, 5.89, 30.34]], "largest_force_eV_per_A": 0.062}, "run_times": ["structure search with the learned potential PET-MAD and D3 (96 atoms): 256 s on 16 vCPUs (Intel Xeon).", "r²SCAN+rVV10 potentials and edges of a bulk crystal in our DFT code, 2 runs (2 to 3 atoms): 4 to 5 s each on 16 vCPUs (AMD EPYC).", "HSE06 band edges of a bulk crystal in our DFT code, 2 runs (2 to 3 atoms): 6 to 10 s each on 16 vCPUs (AMD EPYC).", "r²SCAN+rVV10 relaxation of a slab in our DFT code, 3 runs (30 to 96 atoms): 56 to 761 s each on 16 vCPUs (AMD EPYC, Intel Xeon).", "r²SCAN+rVV10 single point of a slab in our DFT code, 3 runs (30 to 96 atoms): 18 to 95 s each on 16 vCPUs (AMD EPYC, Intel Xeon)."]}